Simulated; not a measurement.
{"formula": "Gd4Zr3O12", "space_group": "P-1", "property": "magnetic ground state among collinear orders", "method": {"name": "r²SCAN", "program": "dft", "known_error": "On compounds whose moments are Gd's in our tests, it told rightly whether a magnet has a net moment or is an antiferromagnet in 74 of 88, and gave a net moment to 14 of the 68 antiferromagnets."}, "notes": ["The moments are spins alone, and a site's is that within a sphere whose radius is about 0.4 of its atom's shortest bond.", "A label such as Gd1 counts that element's sites, in the structure's order.", "The gap in r²SCAN is typically 20 to 30% too narrow, by our tests."], "caution": "Some of these results are doubtful; see the notes after them.", "structure": {"cell": {"a": 6.37, "b": 6.435, "c": 6.637, "alpha": 99.89, "beta": 98.14, "gamma": 99.83}, "sites": [["Gd", "2i", 0.3004, 0.1345, 0.6091], ["Gd", "2i", 0.3849, 0.6998, 0.8666], ["Zr", "1a", 0, 0, 0], ["Zr", "2i", 0.1525, 0.601, 0.3321], ["O", "2i", 0.0152, 0.6806, 0.8765], ["O", "2i", 0.0785, 0.9068, 0.2992], ["O", "2i", 0.1688, 0.4316, 0.5743], ["O", "2i", 0.312, 0.0637, 0.9406], ["O", "2i", 0.4078, 0.8094, 0.5629], ["O", "2i", 0.4126, 0.5842, 0.1814]], "relaxed_in": "r²SCAN", "starting_structure": "a guess, made by putting other elements into another crystal's structure, and relaxing or resizing it with learned potentials"}, "values": {"magnetic_order": "antiferromagnetic", "kind_of_order_is_decided_in_this_method": false, "net_moment_μB_per_formula_unit": 0.0, "site_moments_μB": {"Gd1": [6.84, -6.84], "Gd2": [6.84, -6.84]}, "list_of_orders": [{"order": "the ground state's order (spins opposed in all of the Gd1–Gd2 pairs at 3.60 Å, all of the Gd1–Gd1 pairs at 3.64 Å, all of the Gd1–Gd2 pairs at 3.65 Å, all of the Gd1–Gd1 pairs at 3.88 Å, none of the Gd2–Gd2 pairs at 3.90 Å and none of the Gd1–Gd2 pairs at 4.16 Å)", "energy_meV_per_magnetic_atom": -2.8}, {"order": "spins opposed in all of the Gd1–Gd2 pairs at 3.60 Å, all of the Gd1–Gd1 pairs at 3.64 Å, all of the Gd1–Gd2 pairs at 3.65 Å, none of the Gd1–Gd1 pairs at 3.88 Å, none of the Gd2–Gd2 pairs at 3.90 Å and none of the Gd1–Gd2 pairs at 4.16 Å", "energy_meV_per_magnetic_atom": -2.7}, {"order": "spins opposed in all of the Gd1–Gd2 pairs at 3.60 Å, all of the Gd1–Gd1 pairs at 3.64 Å, half of the Gd1–Gd2 pairs at 3.65 Å, all of the Gd1–Gd1 pairs at 3.88 Å, none of the Gd2–Gd2 pairs at 3.90 Å and none of the Gd1–Gd2 pairs at 4.16 Å", "energy_meV_per_magnetic_atom": -2.6}, {"order": "parallel spins", "energy_meV_per_magnetic_atom": 0}]}, "ground_state": {"method": "r²SCAN", "program": "dft", "energy_above_hull_meV_per_atom": 0}, "notes_on_the_results": {"notes": ["By their coarse meshes of k-points, the list's energies can be several meV off.", "Learned potentials relaxed some other structures of this formula and put them higher, and DFT didn't calculate them, so one may still be lower.", "The magnetic order is undecided, since the lowest states are too close to rank with confidence. One of them has a net moment of 14.0 μB per formula unit, and the values are for another. Spins are opposed in all of the Gd1–Gd2 pairs at 3.60 Å and in all of the Gd1–Gd1 pairs at 3.64 Å.", "This is the lowest state found from 34 collinear starts. The list's distances and energies, per Gd, are from rougher runs with fewer k-points, on the structure relaxed from parallel spins. With the full k-points, and relaxed only where that promised a gain, this state lies 2.8 meV per Gd below parallel spins. In the rougher runs, an opposed order at −2.2 meV per Gd has a gap in r²SCAN that is 0.20 eV wider than parallel spins'. The list leaves out further states, from −2.5 up."]}}